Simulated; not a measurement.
{"formula": "Rb2CuF4", "space_group": "Cmce", "property": "magnetic ground state among collinear orders", "method": {"name": "r²SCAN", "program": "dft", "known_error": "On insulators without a U in our tests, it told rightly whether a magnet has a net moment or is an antiferromagnet in 124 of 135, missed measured ordered moments by 0.4 μB on average, and gave an order to 9 of 22 that really have none. Its competing phases and elements may have used any of our builds. Put on one zero, their energies agreed within 0.13 meV per atom in nine of ten, but about one magnetic run in fifty ended in another state."}, "notes": ["The moments are spins alone, and a site's is that within a sphere whose radius is about 0.4 of its atom's shortest bond.", "A label such as F1 counts that element's sites, in the structure's order."], "caution": "Some of these results are doubtful; see the notes after them.", "values": {"magnetic_order": "ferromagnetic", "kind_of_order_is_decided_in_this_method": false, "net_moment_μB_per_formula_unit": 1.0, "magnetisation_T": 0.098, "site_moments_μB": {"Cu": 0.76, "F1": 0.06, "F2": 0.06}, "list_of_orders": [{"order": "parallel spins", "energy_meV_per_magnetic_atom": 0}, {"order": "spins opposed in none of the Cu–Cu pairs at 4.24 Å and all at 7.29 Å", "energy_meV_per_magnetic_atom": 0.0}, {"order": "spins opposed in 1/4 of the Cu–Cu pairs at 4.24 Å and 1/4 at 7.29 Å", "energy_meV_per_magnetic_atom": 4.6}, {"order": "spins opposed in half of the Cu–Cu pairs at 4.24 Å and half at 7.29 Å", "energy_meV_per_magnetic_atom": 8.9}, {"order": "spins opposed in all of the Cu–Cu pairs at 4.24 Å and half at 7.29 Å", "energy_meV_per_magnetic_atom": 19.3}]}, "structure": {"cell": {"a": 13.289, "b": 5.993, "c": 5.993}, "sites": [["Rb", "8d", 0.3572, 0, 0], ["Cu", "4a", 0, 0, 0], ["F", "8d", 0.1456, 0, 0], ["F", "8f", 0, 0.2248, 0.2248]], "relaxed_in": "r²SCAN", "starting_structure": "a guess, made by putting other elements into another crystal's structure, and relaxing or resizing it with learned potentials"}, "ground_state": {"method": "r²SCAN", "program": "dft", "energy_above_hull_meV_per_atom": 0}, "notes_on_the_results": {"notes": ["By their coarse meshes of k-points, the list's energies can be several meV off.", "Only estimates put some other structures of this formula higher, so one may still be lower. They rest on stored DFT results in the DFT code's r²SCAN+rVV10, shifted by a fit to the scale of the DFT code's r²SCAN. Only the shift depends on structures that a learned potential relaxed.", "The magnetic order is undecided, since the lowest states are too close to rank with confidence. One of them has opposed spins and no net moment, and the values are for another. The pairs that F bridges at over 140° are Cu–F–Cu at 4.24 Å (180°).", "This is the lowest state found from ten collinear starts. The list's distances and energies, per Cu, are from rougher runs with fewer k-points, on the structure relaxed from parallel spins. With the full k-points, and relaxed only where that promised a gain, the best other state lies within 0.1 meV per Cu of it. The list leaves out further states, from +8.9 up.", "Without a U, the gap in r²SCAN of a compound with moments on an open d shell can be several times too narrow."]}}